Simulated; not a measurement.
{"series": "Competing phases: perovskite ATiO₃ with 1 La for A and 1 Al for Ti in 8 formula units, with its cations in a quasi-random order, stress-free", "what_changes": "A", "about": "These values are gathered from the members' own records, and the series may have further members that aren't given here. A pair of members is compared in the methods that have both. The methods disagree on it if two put it in opposite orders, each by more than any stated margin, and it's otherwise too close to tell if one is within that margin. Signs are counted likewise. A percentage is null where the mean size is within the margin. Agreement between methods doesn't show that they're right.", "quantities": [{"quantity": "its energy over the compounds into which it could split, in meV per formula unit", "methods_and_checks": ["DFT in VASP at 0 K, in small ordered cells, from structures that the learned potential PET-MAD proposed. Each functional has its own relaxations, but for HSE06, which is on the r²SCAN+rVV10 structures. For such cells it has no check against measurements. A doped cell is one arrangement in one shape of cell, either of which can decide the sign of a change."], "members": [{"member": "Ba", "r²SCAN+rVV10": 88.1, "PBEsol": 75.0, "LDA": 68.2, "HSE06": 92.5}, {"member": "Ca", "r²SCAN+rVV10": 33.3, "PBEsol": 25.4, "LDA": 31.9, "HSE06": 24.3}, {"member": "Sr", "r²SCAN+rVV10": 25.2, "PBEsol": 18.9, "LDA": 16.4, "HSE06": 28.4}], "agreement": {"margin": 1.5, "all methods": {"on_each_member's_sign": {"agree": 3, "disagree": 0}, "on_each_pair's_order": {"agree": 2, "disagree": 1}}, "PBEsol against r²SCAN+rVV10": {"on_each_member's_sign": {"agree": 3, "disagree": 0}, "on_each_pair's_order": {"agree": 3, "disagree": 0}, "mean_difference": -9.1, "mean_absolute_difference_as_percent_of_the_mean_size": 18.6, "mean_absolute_difference_in_changes_between_members_as_percent_of_their_mean_size": 10.8}, "LDA against r²SCAN+rVV10": {"on_each_member's_sign": {"agree": 3, "disagree": 0}, "on_each_pair's_order": {"agree": 3, "disagree": 0}, "mean_difference": -10.0, "mean_absolute_difference_as_percent_of_the_mean_size": 20.5, "mean_absolute_difference_in_changes_between_members_as_percent_of_their_mean_size": 29.4}, "HSE06 against r²SCAN+rVV10": {"on_each_member's_sign": {"agree": 3, "disagree": 0}, "on_each_pair's_order": {"agree": 2, "disagree": 1}, "mean_difference": -0.467, "mean_absolute_difference_as_percent_of_the_mean_size": 11.3, "mean_absolute_difference_in_changes_between_members_as_percent_of_their_mean_size": 21.3}}}]}